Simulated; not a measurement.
{"formula": "SrCa4Cu2N4", "space_group": "P4/ncc", "property": "effective masses", "method": {"name": "r²SCAN without spin–orbit coupling or phonons, as the bare bands' conductivity masses, averaged over each edge's carriers at 300 K", "program": "The DFT code and BoltzTraP2 26.3.1"}, "notes": ["A carrier's mass is the harmonic mean over directions.", "The distance to the next band is the least at one k-point, among the states within 0.1 eV of the edge.", "Coordinates of k are in the reciprocal axes of the conventional cell."], "caution": "Some of these results are doubtful; see the notes after them.", "values": {"electron_mass_mₑ": 0.85, "electron_masses_by_direction_mₑ": {"in the ab plane": 0.75, "along c": 1.2}, "electron_density_of_states_mass_mₑ": 0.83, "effective_density_of_conduction_states_at_300_K_per_cm3": 1.9e+19, "conduction_bottom_at": "Γ", "distance_to_the_next_conduction_band_eV": 0.17, "hole_mass_mₑ": 4.7, "hole_masses_by_direction_mₑ": {"in the ab plane": 16, "along c": 1.9}, "hole_density_of_states_mass_mₑ": 11, "effective_density_of_valence_states_at_300_K_per_cm3": 8.6e+20, "valence_top_at": "near k = (0.4, 0, 0)", "distance_to_the_next_valence_band_eV": 0.0}, "structure": {"origin_choice": 2, "cell": {"a": 8.096, "c": 12.375}, "sites": [["Sr", "4c", 0.25, 0.25, 0.1468], ["Ca", "16g", 0.0809, 0.6321, 0.0888], ["Cu", "8f", 0.094, 0.906, 0.25], ["N", "16g", 0.0606, 0.6306, 0.8956]], "relaxed_in": "r²SCAN", "starting_structure": "a guess, made by putting other elements into another crystal's structure, and relaxing or resizing it with learned potentials"}, "ground_state": {"method": "r²SCAN", "program": "dft", "energy_above_hull_meV_per_atom": 0, "magnetic_order": "none"}, "notes_on_the_results": {"notes": ["The gap of these bands, 0.47 eV, is well under HSE06's with spin–orbit coupling, 1.18, so their edges may be other states than the real ones, or have other shapes.", "The remaining notes are on the crystal's structure and ground state.", "In r²SCAN, a gap as narrow as this crystal's is often half the real one, or less."], "on_the_method": {"known_error": "We have no test on bands as narrow as its holes', whose masses depend strongly on the functional, and whose real carriers often hop as small polarons."}}, "run_times": {"this_property": ["r²SCAN single point with band energies, 7 runs (44 atoms, 36 k-points): from 15 s (bands at 1 k-point) to 2.5 min (bands at 320 k-points) on 16 vCPUs (AMD EPYC), summing to 8.2 min.", "BoltzTraP2, band interpolation and Boltzmann transport (44 atoms, 15 bands, 306 irreducible k-points): 6 s on 4 vCPUs (AMD EPYC).", "Together these used 2.2 vCPU-hours."]}}